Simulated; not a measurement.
{"property": "wetting of a surface by a metal: the energies of its first pseudomorphic layers", "metal": "Ru", "substrate": "bare TiN(100)", "series": ["Whole layers on bare TiN(100), by the metal", "Whole layers of Ru, by the substrate"], "slab": "The slab was cut from the bulk crystal, with 8 atomic layers. The lowest 2 are held at the bulk's places. Its cell has 16 atoms. ", "method": "Plane-wave PAW DFT, with a dipole correction, a 16×16 k-mesh shifted off Γ and 0.15 eV of Gaussian smearing, from which the energies are extrapolated to none. r²SCAN+rVV10 (cutoff 510 eV) chose the structures. PBEsol (510 eV), rev-vdW-DF2 (510 eV) and RPBE (510 eV) relaxed those again wherever they give a value, with no wider search. All are on r²SCAN+rVV10's lattice. In the DFT code each final energy had a search for lower electronic states with collinear spins, which doesn't try every magnetic order. There is no spin–orbit, zero-point or thermal term, and no vibrations were calculated. The free atom is in each method's lowest state, which needn't be the real atom's.", "search": "Each layer has one atom in the face's smallest cell. It was relaxed from several symmetric places on each of the lowest stacks so far. Each method then relaxed the best again from a shifted start with no symmetry, while the other places may be saddles. The face's smallest cell allows nothing with a longer period, such as a slightly denser or looser layer, a dislocation, a ripple, or an alloy or antiferromagnetic order within a layer, any of which could lie lower. The clean face is unreconstructed too, which favours wetting where the real one reconstructs.", "definitions": "A layer's energy is the best stack's with it less the best without it, for each atom, over the unstrained bulk metal. If the first is negative, a whole layer is lower than large islands on this bare surface, so the metal wets it in equilibrium. If it's positive, this pseudomorphic layer alone doesn't wet.", "known_errors": "This method missed our own mark against measurements. In r²SCAN+rVV10 the first layer's sign gave the observed growth in 29 of 35 pairs, and wrongly said 'wets' in 1 and 'does not wet' in 5, while guessing that metals alone are wetted gets 29. Most of the latter misses are cobalt's. Real growth needn't be in equilibrium, and no nitride or carbide was among those pairs. On twelve of their own faces, metals' layers, which should be zero, were within 0.04 eV of it (about 1% of their cohesive energies). The smallest cell can hold a layer that isn't stable. ", "layers'_energies_over_the_bulk_metal_eV": {"layer 1": {"r²SCAN+rVV10": 1.67, "PBEsol": 1.75, "rev-vdW-DF2": 1.62, "RPBE": 1.58}, "layer 2": {"r²SCAN+rVV10": 0.03, "PBEsol": 0.08, "rev-vdW-DF2": 0.07, "RPBE": 0.0}, "layer 3": {"r²SCAN+rVV10": 0.48, "PBEsol": 0.6, "rev-vdW-DF2": 0.54, "RPBE": 0.47}}, "agreement_on_the_sign": {"layer 1": "all 4 methods agree", "layer 2": "too close to tell, as a value is within 0.04 eV of zero", "layer 3": "all 4 methods agree"}, "first_layer's_change_of_the_surface_energy_J_per_m2": {"r²SCAN+rVV10": 3.0, "PBEsol": 3.14, "rev-vdW-DF2": 2.9, "RPBE": 2.84}, "first_layer's_binding_against_free_atoms_eV": {"r²SCAN+rVV10": 5.0, "PBEsol": 6.02, "rev-vdW-DF2": 5.54, "RPBE": 4.4}, "free_atom's_unpaired_electrons": {"r²SCAN+rVV10": 4.0, "PBEsol": 4.0, "rev-vdW-DF2": 4.0, "RPBE": 4.0}, "bulk_metal_cohesive_energy_eV": {"r²SCAN+rVV10": 6.67, "PBEsol": 7.77, "rev-vdW-DF2": 7.16, "RPBE": 5.98}, "in_r²SCAN+rVV10": {"surface_cell_ang": [[2.485, -1.657], [1.657, 2.485]], "bulk_metal": "hcp, with a = 2.697 Å and c = 4.253 Å", "principal_strains_of_the_layers_percent": {"against bcc (100) at the same volume per atom": [-0.2, -0.2]}, "clean_slab": {"work_function_eV": 2.85}, "with 1 layer": {"neighbours_beneath_from_the_first_layer_up": ["1 N at 1.94 Å, and straight above N at a depth of 1.94 Å"], "top_layer's_other_places_over_this_one_eV": {"1 Ti at 2.10 Å, and straight above Ti at a depth of 2.10 Å": 0.94, "2 N at 2.54 Å and 2 Ti at 2.55 Å": 0.96}, "bader_charges_from_the_first_layer_up_e": [-0.22], "Hirshfeld_moments_from_the_first_layer_up_muB": [0.0], "top_layer's_d_band_centre_within_-10_to_8_eV_of_the_Fermi_level_eV": -1.07, "work_function_eV": 4.02, "atoms_ang": ["Ti 0.000 0.000 2.000", "N 2.071 0.414 2.000", "N 0.000 0.000 4.112", "Ti 2.071 0.414 4.112", "Ti -0.001 0.001 6.231", "N 2.070 0.415 6.228", "N -0.002 0.002 8.336", "Ti 2.069 0.416 8.343", "Ti -0.004 0.002 10.459", "N 2.068 0.416 10.445", "N -0.004 0.003 12.576", "Ti 2.067 0.417 12.538", "Ti -0.005 0.003 14.670", "N 2.066 0.418 14.695", "Ti 2.066 0.418 16.892", "N -0.005 0.004 16.686", "Ru -0.006 0.004 18.628"]}, "with 2 layers": {"neighbours_beneath_from_the_first_layer_up": ["1 N at 2.02 Å, and straight above N at a depth of 2.02 Å", "4 Ru at 2.57 Å, and straight above Ti at a depth of 3.44 Å"], "bader_charges_from_the_first_layer_up_e": [-0.08, -0.02], "Hirshfeld_moments_from_the_first_layer_up_muB": [0.08, 1.05], "top_layer's_d_band_centre_within_-10_to_8_eV_of_the_Fermi_level_eV": -1.38, "work_function_eV": 4.83, "atoms_ang": ["Ti 0.000 0.000 2.000", "N 2.071 0.414 2.000", "N 0.000 0.000 4.112", "Ti 2.071 0.414 4.112", "Ti 0.000 0.000 6.240", "N 2.071 0.414 6.227", "N -0.001 0.000 8.342", "Ti 2.071 0.414 8.344", "Ti -0.001 0.000 10.459", "N 2.070 0.414 10.456", "N -0.001 0.000 12.565", "Ti 2.070 0.414 12.566", "Ti -0.001 0.000 14.643", "N 2.070 0.414 14.713", "Ti 2.070 0.414 16.807", "N -0.001 0.000 16.755", "Ru -0.001 0.000 18.780", "Ru 2.070 0.414 20.247"]}, "with 3 layers": {"neighbours_beneath_from_the_first_layer_up": ["1 N at 2.00 Å, and straight above N at a depth of 2.00 Å", "4 Ru at 2.70 Å, and straight above Ti at a depth of 3.53 Å", "4 Ru at 2.55 Å, and straight above Ru at a depth of 3.10 Å"], "bader_charges_from_the_first_layer_up_e": [-0.17, 0.05, -0.03], "Hirshfeld_moments_from_the_first_layer_up_muB": [0.05, 0.84, 1.27], "top_layer's_d_band_centre_within_-10_to_8_eV_of_the_Fermi_level_eV": -1.37, "work_function_eV": 4.37, "atoms_ang": ["Ti 0.000 0.000 2.000", "N 2.071 0.414 2.000", "N 0.000 0.000 4.112", "Ti 2.071 0.414 4.112", "Ti 0.000 0.000 6.239", "N 2.071 0.414 6.228", "N -0.001 0.000 8.344", "Ti 2.070 0.414 8.343", "Ti -0.001 0.000 10.466", "N 2.070 0.414 10.452", "N -0.002 0.000 12.573", "Ti 2.069 0.414 12.554", "Ti -0.003 0.000 14.652", "N 2.068 0.415 14.716", "Ti 2.068 0.415 16.864", "N -0.003 0.000 16.721", "Ru -0.005 0.000 18.717", "Ru 2.066 0.415 20.392", "Ru 4.137 0.829 21.818"]}}, "run_times": ["r²SCAN+rVV10 relaxation of a clean slab (16 atoms): 395 s on 16 vCPUs (Intel Xeon).", "r²SCAN+rVV10 relaxation of whole layers, with the search for lower states, in the DFT code, 2 runs (17 atoms): 674 to 1,146 s each on 8 vCPUs (AMD EPYC).", "r²SCAN+rVV10 relaxation of whole layers, with the search for lower states, in the DFT code, 5 runs (17 to 19 atoms): 703 to 1,939 s each on 16 vCPUs (AMD EPYC, Intel Xeon).", "r²SCAN+rVV10 relaxation of whole layers from a shifted start, with no symmetry, in the DFT code (17 atoms): 101 s on 8 vCPUs (AMD EPYC).", "PBEsol relaxation of a clean slab (16 atoms): 13 s on 16 vCPUs (AMD EPYC).", "PBEsol relaxation of whole layers, with the search for lower states, in the DFT code, 3 runs (17 to 19 atoms): 219 to 274 s each on 16 vCPUs (Intel Xeon).", "PBEsol relaxation of whole layers from a shifted start, with no symmetry, in the DFT code, 3 runs (17 to 19 atoms): 51 to 268 s each on 16 vCPUs (AMD EPYC, Intel Xeon).", "rev-vdW-DF2 relaxation of a clean slab (16 atoms): 37 s on 16 vCPUs (Intel Xeon).", "rev-vdW-DF2 relaxation of whole layers, with the search for lower states, in the DFT code, 3 runs (17 to 19 atoms): 208 to 223 s each on 16 vCPUs (AMD EPYC, Intel Xeon).", "rev-vdW-DF2 relaxation of whole layers from a shifted start, with no symmetry, in the DFT code, 3 runs (17 to 19 atoms): 137 to 160 s each on 16 vCPUs (AMD EPYC, Intel Xeon).", "RPBE relaxation of a clean slab (16 atoms): 23 s on 16 vCPUs (AMD EPYC).", "RPBE relaxation of whole layers, with the search for lower states, in the DFT code, 3 runs (17 to 19 atoms): 158 to 329 s each on 16 vCPUs (AMD EPYC, Intel Xeon).", "RPBE relaxation of whole layers from a shifted start, with no symmetry, in the DFT code, 3 runs (17 to 19 atoms): 54 to 345 s each on 16 vCPUs (AMD EPYC, Intel Xeon).", "r²SCAN+rVV10 relaxation of whole layers from a shifted start, with no symmetry, in the DFT code, 6 runs (18 to 19 atoms): 161 to 648 s each on 16 vCPUs (AMD EPYC, Intel Xeon).", "r²SCAN+rVV10 single point of a clean slab, with the search for lower states, in the DFT code (16 atoms): 161 s on 16 vCPUs (AMD EPYC).", "r²SCAN+rVV10 states of a free atom in the DFT code (1 atoms): 43 s on 8 vCPUs (AMD EPYC).", "r²SCAN+rVV10 relaxation of a bulk metal in the DFT code (2 atoms): 17 s on 8 vCPUs (AMD EPYC).", "PBEsol single point of a clean slab, with the search for lower states, in the DFT code (16 atoms): 175 s on 16 vCPUs (Intel Xeon).", "PBEsol states of a free atom in the DFT code (1 atoms): 14 s on 8 vCPUs (AMD EPYC).", "PBEsol relaxation of a bulk metal in the DFT code (2 atoms): 10 s on 8 vCPUs (AMD EPYC).", "rev-vdW-DF2 single point of a clean slab, with the search for lower states, in the DFT code (16 atoms): 163 s on 16 vCPUs (Intel Xeon).", "rev-vdW-DF2 states of a free atom in the DFT code (1 atoms): 30 s on 8 vCPUs (AMD EPYC).", "rev-vdW-DF2 relaxation of a bulk metal in the DFT code (2 atoms): 11 s on 8 vCPUs (AMD EPYC).", "RPBE single point of a clean slab, with the search for lower states, in the DFT code (16 atoms): 134 s on 16 vCPUs (AMD EPYC).", "RPBE states of a free atom in the DFT code (1 atoms): 18 s on 8 vCPUs (AMD EPYC).", "RPBE relaxation of a bulk metal in the DFT code (2 atoms): 10 s on 8 vCPUs (AMD EPYC)."]}